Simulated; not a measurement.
{"reaction": "AlH(CH3)2 + CF3 → Al(CH3)2 + CHF3", "what": "Abstraction in the gas: CF3 takes H from Al.", "about": "One reaction of two uncharged molecules in the gas. The first is a precursor for atomic layer or chemical vapour deposition, a fragment of one or the product of its earlier exchanges, and the other a co-reactant, etchant, by-product or radical that it may meet. Such reactions run where doses overlap, and are only analogues of those on a surface. The reaction was listed by rule, so the same pair may react faster in another way, and its molecules may never have been made. Each is taken as a monomer, though some, such as BH3 and many of Al's, dimerise. Formulas show which atoms are joined, and no multiple bonds.", "method": {"program": "PySCF 2.15.1, in Gaussian basis sets with density fitting. Elements beyond Kr have scalar-relativistic core potentials, and lighter ones no relativity.", "search": "The learned potential OrbMol-v2 searched each molecule's shapes, conformers and spins. It sought the path from random guesses with the bonds half made, and by drawing the free molecules together, and followed each saddle down on both sides. Isomers of one complex are taken to interconvert freely.", "structures": "The lowest few forms of each molecule and the lowest path's saddles were relaxed in ωB97X-D3(BJ), in def2-TZVP with def2-SVP on C and H. So were that path's intermediates, and the reactants' complex and the deepest one where the potential binds them by over 34 kJ/mol, in one whole spin. That functional also gave the harmonic vibrations (by finite differences), the dipoles, the Mayer bond orders and the Hirshfeld charges, whose free atoms are spherical, spin-restricted Hartree–Fock ones.", "energies": "Single points on those structures in def2-TZVPD, with no counterpoise correction. ωB97M-V is the main method, and each molecule has the spin that is lowest in it. Open shells are unrestricted, and so is a singlet saddle, pair's complex or molecule with a partly filled d shell, where ωB97X-D3(BJ) finds that lower. Those states were tested for stability only in that functional, from which the others start. The d⁰ molecules of Cr, Ru and Os were tested too, unless a doubt says otherwise, but are taken as open shells only where all four functionals prefer that by 8 kJ/mol or more, since exact exchange favours it. Other singlet molecules are restricted and untested. r²SCAN has no exact exchange, and usually puts barriers too low. Spin–orbit coupling is left out, but for the levels of free O, OH and halogen atoms, which are from separate first-order PBE0 runs in our DFT code.", "CCSD(T)": "On restricted Hartree–Fock orbitals with a frozen core, in def2-TZVPP, plus MP2's change on going to def2-QZVPP. It isn't extrapolated to a complete basis. Transition metals' outer s and p shells, and the d shells of Ga to Br and In to I, are correlated in these valence bases with no counterpoise correction, which overbinds their saddles and complexes (by up to 26 kJ/mol, or 39%, in a few tests in MP2).", "thermal_terms": "Ideal gases at 1 bar, of rigid rotors with unscaled harmonic vibrations, each in one conformer. The entropy of modes under about 100 cm⁻¹ is damped by Grimme's formula. All the methods share these terms.", "rates": "Transition-state theory from the free reactants over each saddle, with Eckart's tunnelling. That is in series with their meeting, as hard spheres 5 Å across, and with the products' parting, by detailed balance with such a meeting (or for a single product, with its falling apart at kT/h). They're forward rates, in the limit of high pressure, with any complex in a steady state. An error of 10 kJ/mol changes one eightfold at 300 °C. The shared entropies' error can be tenfold too, and isn't in the spread."}, "known_errors": ["Against measurements on small molecules, ωB97M-V missed three of our five marks. Its reaction enthalpies are off by 7 kJ/mol on average (8%) in 27 cases with no transition metal, which passed, and by 20 (24%) in 14 with one, which missed. Its 16 rates of abstraction are off threefold on average, which passed. Its 12 other rates are off twentyfold, and their changes between like cases by 106%, which missed. The worst are its only two of transition metals: Ti(NMe2)4 with NH3 is ten million times too slow, for no known reason, and Fe(CO)4 with H2, which changes spin, 20,000 times too fast. Its 20 activation energies are off by 7 kJ/mol (42%), which missed. In that order CCSD(T), which lacks that Ti case, is off by 6%, 16%, elevenfold, eightfold and 21%. Four more cases have no calculated rate. Nearly all the rates are of silanes and germanes, and none is of Mo, W, Ru, Rh or Ir, nor of an exchange between centres, a silylation, an addition to an oxo or a transfer of O.", "In 47 random cases with a rate, most of them small, a separate search from other random starts gave one over ten times higher in 1 (2%), by 300,000 times, and over ten times lower in 2.", "DFT refines only the potential's lowest saddle for a stage, unless that fails. "], "molecules": {"AlH(CH3)2": {"spin": "singlet", "reacting_bonds": ["Al–H 1.59 Å, order 0.94"], "charges_e": ["Al +0.55"], "dipole_D": 0.75, "symmetry_number": 2}, "CF3": {"spin": "doublet", "dipole_D": 0.29, "symmetry_number": 3}, "Al(CH3)2": {"spin": "doublet", "charges_e": ["Al +0.37"], "dipole_D": 0.54, "symmetry_number": 2}, "CHF3": {"spin": "singlet", "reacting_bonds": ["C–H 1.10 Å, order 0.99"], "charges_e": ["C +0.21"], "dipole_D": 1.66, "symmetry_number": 3}}, "reaction_enthalpy_at_298_K_kJ_mol": {"ωB97M-V": -81.7, "PW6B95-D3(BJ)": -85.5, "PBE0-D3(BJ)": -88.9, "r²SCAN-D4": -79.5, "CCSD(T)": -89.1, "range": "9.6 kJ/mol, 11% of their mean size", "signs": "agree"}, "of_which_zero_point_kJ_mol": 15.6, "reaction_entropy_at_298_K_J_mol_K": -11.1, "ωB97M-V_reaction_free_energy_at_1_bar_kJ_mol": {"100 °C": -77.6, "200 °C": -76.4, "300 °C": -75.0, "400 °C": -73.6}, "paths": [{"whole_spin": "doublet", "tries": 264, "path": "The lowest found. A lower one may exist.", "stages": [{"saddle_between": "the reactants' complex and the products' complex, by descents in DFT", "imaginary_mode_cm-1": "908i", "enthalpy_over_the_free_reactants_at_298_K_kJ_mol": {"ωB97M-V": 2.0, "PW6B95-D3(BJ)": -0.4, "PBE0-D3(BJ)": -2.5, "r²SCAN-D4": -10.6, "CCSD(T)": 8.9, "range": "19.5 kJ/mol, of values near zero", "signs": "differ"}, "of_which_zero_point_kJ_mol": -0.8, "entropy_at_298_K_J_mol_K": -157.7, "parting": ["Al–H 1.77 Å, order 0.59"], "forming": ["C–H 1.56 Å, order 0.39"], "other_bonds_between_the_two": ["Al–C 2.66 Å, order 0.15", "Al–F 2.11 Å, order 0.27"], "charge_on_the_first_reactants_atoms_e": 0.02, "spin_on_them": 0.51, "structure_Å": "Al 0.00 0.00 0.00; C 1.93 0.16 -0.23; H 2.45 0.01 0.73; H 2.20 1.16 -0.59; H 2.33 -0.58 -0.94; C -1.18 1.28 0.87; H -1.04 1.26 1.97; H -0.97 2.31 0.54; H -2.24 1.07 0.68; H -0.72 -1.54 -0.48; F -2.47 -1.28 -2.26; C -1.17 -1.35 -1.97; F -0.70 0.01 -1.99; F -0.52 -1.97 -2.95"}]}], "rates": {"°C": [100, 200, 300, 400], "log10_rate_constant_cm3_per_molecule_and_s": {"ωB97M-V": [-14.9, -14.7, -14.6, -14.5], "PW6B95-D3(BJ)": [-14.8, -14.7, -14.5, -14.4], "PBE0-D3(BJ)": [-14.4, -14.3, -14.2, -14.1], "r²SCAN-D4": [-13.2, -13.4, -13.5, -13.5], "CCSD(T)": [-15.8, -15.4, -15.2, -14.9], "range": [2.6, 2.0, 1.7, 1.4]}, "ωB97M-V_log10_chance_per_collision": [-5.5, -5.4, -5.3, -5.2], "ωB97M-V_limited_at_300_°C_by": "a saddle", "ωB97M-V_tunnelling_factor_at_the_highest_saddle": [1.2, 1.1, 1.1, 1.0]}, "run_times": ["search over shapes, conformers and spins, with the learned potential OrbMol-v2, 4 runs (4 to 10 atoms): 11 to 23 s each on 4 vCPUs (AMD EPYC, Intel Xeon).", "ωB97X-D3(BJ) relaxations and vibrations, and single points in four functionals, in PySCF, 4 runs (4 to 10 atoms): 54 to 219 s each on 4 vCPUs (AMD EPYC).", "search for a reaction's path, with the learned potential OrbMol-v2, 2 runs (14 atoms): 273 to 318 s each on 16 vCPUs (AMD EPYC, Intel Xeon).", "ωB97X-D3(BJ) saddle search and vibrations, and single points in four functionals, in PySCF (14 atoms): 1,334 s on 8 vCPUs (AMD EPYC).", "CCSD(T) in a triple-zeta basis, and MP2 in that and a quadruple-zeta one, in PySCF (14 atoms): 5,513 s on 32 vCPUs (Intel Xeon).", "CCSD(T) in a triple-zeta basis, and MP2 in that and a quadruple-zeta one, in PySCF, 3 runs (4 to 10 atoms): 69 to 158 s each on 4 vCPUs (AMD EPYC).", "CCSD(T) in a triple-zeta basis, and MP2 in that and a quadruple-zeta one, in PySCF (9 atoms): 197 s on 8 vCPUs (AMD EPYC)."]}